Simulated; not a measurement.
{"material": "P2₁3 FeSi(110) on I-42d CuAlTe₂(110)", "family": "junctions of semiconductors and insulators", "design": {"substrate": "CuAlTe2", "film": "FeSi", "fit": 1}, "method": "One abrupt interface between two stoichiometric slabs in vacuum, at 0 K, with the film strained to the substrate. Indices are on the axes of each space group's standard setting. Each crystal was relaxed beforehand in r²SCAN+rVV10 in VASP. The learned potential PET-MAD ranked its faces and endings, and with D3 chose the arrangement, and but for magnetic metals and some other magnets set the film's thinning and inner displacements and each slab's far face, which DFT holds as they are. r²SCAN+rVV10 in our DFT code (PAW, 480 eV, dipole correction) relaxed up to 6 Å on each side of the interface, and the same atoms of each slab alone, for up to three pairs of endings. The values are those of the pair with the highest work of separation less the cost of its two cuts, which is the potential's less what the bare slabs gain in DFT. Band edges are those of the unstrained bulk crystals in HSE06, plus any spin–orbit shift from r²SCAN in VASP, lined up by the atoms' potentials in each slab's middle, and followed to the interface along any field there.", "check_against_measurements": {"summary": "The valence offsets were compared with published measurements on 103 pairs, whatever face was measured, and the conduction offsets on 40, many of them derived from measured gaps. They were 0.91 and 0.93 eV off (root mean square). Half of the valence offsets were within 0.38 eV, but 19 missed by over 1 eV, and the worst by 3.9 eV. Sorted afterwards, those with a face that is said to be made neutral by a partly filled plane, or with a warning of a field, did no better than predicting no change, and those with a gap of over 6 eV were about 1.2 eV off. The work and the dipole are unchecked. About a fifth of the library was added after this comparison: most of its magnets, ordered alloys and semimetals, every crystal of over 24 atoms, and those with Pr, Nd or a noble gas.", "properties": {"valence offset": {"bar": "missed, with a mean error in a change of 0.92 eV, against a bar of 0.35 and 1.76 for predicting no change", "least_change_taken_as_resolved": "0.95 eV"}, "conduction offset": {"bar": "missed, with a mean error in a change of 0.70 eV, against a bar of 0.35 and 1.42 for predicting no change", "least_change_taken_as_resolved": "0.95 eV"}}}, "known_limit": "Our DFT code often warns that a k-mesh, which is shifted off Γ, lacks the crystal's symmetry. For 107 bulk crystals with that warning, the HSE06 gaps were within 0.1 eV of VASP's. Its effect on the slabs is untested.", "warnings": ["FeSi is taken to have no magnetic order, and so has no spin here, whether or not r²SCAN would give it a moment.", "Nothing tests how far the two crystals would react in time, or whether this interface could be grown. Other faces, endings or oxygen contents can give very different values."], "caution": "Some of these results are doubtful; see the notes after them.", "substrate": {"formula": "CuAlTe2", "space_group": "I-42d", "lattice_lengths_A": [6.017, 6.017, 11.96], "face": "(110)", "cells_in_the_ending": 1, "outer_planes_before_relaxing": "CuAlTe₂, CuAlTe₂ at 2.2 Å", "on_the_relaxed_bare_face": "each element's outermost atom lies at a depth of 0.0 Å for Te, 1.0 Å for Cu and 1.1 Å for Al", "hse06_gap_eV": 2.11, "r2scan_rvv10_gap_without_spin_orbit_coupling_eV": 1.69, "spin_orbit_coupling_included": true, "bare_ionisation_energy_eV": 5.33, "bare_electron_affinity_eV": 3.22}, "film": {"formula": "FeSi", "space_group": "P2_13", "lattice_lengths_A": [4.399, 4.399, 4.399], "face": "(110)", "cells_in_the_ending": 1, "outer_planes_before_relaxing": "Si, FeSi at 0.6 Å, Fe₂ at 1.3 Å, FeSi at 2.1 Å", "on_the_relaxed_bare_face": "each element's outermost atom lies at a depth of 0.0 Å for Si and 0.6 Å for Fe", "note": "The lattice lengths are the unstrained crystal's, and the bare levels the strained film's.", "hse06_gap_eV": 1.46, "r2scan_rvv10_gap_without_spin_orbit_coupling_eV": 0.33, "spin_orbit_coupling_included": false, "bare_ionisation_energy_eV": 5.89, "bare_electron_affinity_eV": 4.44}, "fit": "2 cells of FeSi(110) on 1 of CuAlTe₂(110), with [1-1-1] along [1-11], in 50.9 Å² and 164 atoms; the film is strained by −3.3% and −3.9% in the plane and +2.8% along its normal", "values": {"valence_offset_eV": 0.33, "conduction_offset_eV": -0.33, "work_of_separation_J_per_m2": 1.77, "shortest_distance_across_A": 2.39, "interface_dipole_eV": 0.89, "alignment": "straddling (type I), with the lower conduction edge in FeSi and the higher valence edge in FeSi"}, "standard_errors": {}, "definitions": {"valence_offset_eV": "The film's valence edge less the substrate's.", "conduction_offset_eV": "The film's conduction edge less the substrate's.", "work_of_separation_J_per_m2": "The energy to part the interface into two relaxed slabs, with the film still strained.", "shortest_distance_across_A": "The shortest distance between an atom of the substrate and one of the film.", "interface_dipole_eV": "How far joining raises the film's levels against the substrate's, from where a common vacuum level puts them."}, "search": ["the learned potential PET-MAD, with D3's dispersion, relaxed 32 placings, and has a work of separation of 1.96 J/m² for this one", "CuAlTe₂ ends, before relaxing and in one cell of its face, in CuAlTe₂, CuAlTe₂ at 2.2 Å", "FeSi ends, before relaxing and in one cell of its face, in Si, FeSi at 0.6 Å, Fe₂ at 1.3 Å, FeSi at 2.1 Å", "FeSi is chiral, and the search may have laid it in either hand"], "other_endings": [], "bonding": "shortest distance across 2.39 Å (Fe–Al, the film's atom first); contacts within 1.17 times their covalent radii and 0.7 Å of both atoms' shortest: Fe–Al 5.9 per nm² at 2.39–2.79 Å, Fe–Cu 5.9 per nm² at 2.46–2.75 Å, Si–Cu 5.9 per nm² at 2.52–2.74 Å, Si–Al 2.0 per nm² at 2.55 Å, Fe–Te 7.9 per nm² at 2.61–2.77 Å, Si–Te 5.9 per nm² at 2.79–2.90 Å", "structure": {"cell_A": [[7.339, 0.0, 0.0], [-2.406, 6.934, 0.0], [0.0, 0.0, 57.6]], "symbols": "Te Cu Al Te Te Cu Al Te Te Cu Al Te Te Cu Al Te Te Cu Al Te Te Cu Al Te Te Cu Al Te Te Cu Al Te Te Cu Al Te Si Fe Si Fe Fe Fe Si Si Si Fe Si Fe Fe Fe Si Si Si Fe Si Fe Fe Fe Si Si Si Fe Si Fe Fe Fe Si Si Si Fe Si Fe Fe Fe Si Si Si Fe Si Fe Fe Fe Si Si Si Fe Si Fe Fe Fe Si Si Si Fe Si Fe Fe Fe Si Si Si Fe Si Fe Fe Fe Si Si Si Fe Si Fe Fe Fe Si Si Si Fe Si Fe Fe Fe Si Si Si Fe Si Fe Fe Fe Si Si Si Fe Si Fe Fe Fe Si Si Si Fe Si Fe Fe Fe Si Si Si Fe Si Fe Fe Fe Si Si Si Fe Si Fe Fe Fe Si Si", "substrate_atoms": 36, "positions_from_the_learned_potential_A": [[2.34, 6.09, 7.35], [6.93, 0.31, 8.05], [1.87, 3.65, 8.14], [-0.09, 2.57, 7.01], [-1.19, 6.0, 9.52], [-0.84, 3.4, 9.3], [3.65, 0.07, 9.51], [3.84, 2.68, 9.54], [0.06, 2.6, 11.6], [2.49, 3.47, 11.58], [4.92, 6.9, 11.65], [2.44, 6.05, 11.67], [3.66, 2.57, 13.72], [1.26, 6.93, 13.76], [-1.2, 3.47, 13.76], [-1.17, 6.1, 13.8], [2.5, 6.1, 15.85], [-2.41, 6.93, 15.89], [2.47, 3.47, 15.89], [-0.01, 2.57, 15.93], [-1.21, 6.04, 17.98], [-1.2, 3.47, 18.02], [1.26, 6.93, 18.02], [3.71, 2.63, 18.05], [0.09, 2.62, 20.07], [2.51, 3.48, 20.18], [0.01, 0.01, 20.13], [2.47, 6.04, 20.17], [3.59, 2.62, 22.33], [3.58, 0.08, 22.15], [6.05, 3.42, 22.13], [-1.21, 6.05, 22.3], [2.38, 5.92, 24.27], [1.19, 0.17, 24.82], [3.72, 3.7, 24.9], [-0.05, 2.35, 24.24], [3.64, 3.89, 50.59], [1.95, 2.49, 50.0], [-0.27, 2.48, 50.05], [5.46, 1.04, 49.33], [5.42, 3.72, 49.14], [0.52, 0.86, 48.41], [3.75, 2.24, 48.56], [1.28, 2.99, 47.85], [6.13, 2.16, 47.48], [-0.51, 4.22, 46.87], [4.64, 4.2, 46.9], [3.0, 2.85, 46.17], [0.53, 1.99, 45.99], [5.44, 2.59, 45.3], [6.15, 0.51, 45.27], [-1.17, 4.74, 44.71], [3.71, 3.88, 44.29], [1.91, 2.48, 43.69], [-0.28, 2.47, 43.71], [5.43, 1.12, 42.98], [5.44, 3.73, 42.82], [0.54, 0.85, 42.1], [3.72, 2.24, 42.08], [1.27, 3.01, 41.51], [6.15, 2.15, 41.09], [-0.52, 4.22, 40.5], [4.62, 4.2, 40.52], [3.0, 2.86, 39.78], [0.54, 1.99, 39.62], [5.44, 2.58, 38.91], [6.15, 0.51, 38.89], [-1.17, 4.74, 38.32], [3.71, 3.88, 37.89], [1.91, 2.48, 37.3], [-0.28, 2.47, 37.32], [5.43, 1.12, 36.59], [5.44, 3.73, 36.43], [0.54, 0.85, 35.71], [3.72, 2.24, 35.69], [1.27, 3.01, 35.12], [6.15, 2.15, 34.7], [-0.52, 4.22, 34.1], [4.62, 4.2, 34.13], [3.0, 2.86, 33.39], [0.54, 1.99, 33.23], [5.44, 2.58, 32.52], [6.15, 0.51, 32.49], [-1.17, 4.74, 31.92], [3.71, 3.88, 31.5], [1.92, 2.48, 30.92], [-0.28, 2.48, 30.94], [5.44, 1.12, 30.21], [5.43, 3.73, 30.04], [0.53, 0.86, 29.35], [3.71, 2.25, 29.32], [1.27, 3.0, 28.74], [6.13, 2.15, 28.33], [-0.52, 4.2, 27.76], [4.61, 4.22, 27.72], [-1.87, 6.31, 27.11], [0.48, 1.97, 26.88], [5.45, 2.57, 26.09], [6.16, 0.47, 26.23], [-1.25, 4.78, 25.66], [1.17, 0.43, 50.59], [4.42, 5.96, 50.0], [2.19, 5.95, 50.05], [0.59, 4.51, 49.33], [2.95, 0.26, 49.14], [2.98, 4.32, 48.41], [-1.12, 5.71, 48.56], [3.75, 6.46, 47.85], [1.26, 5.63, 47.48], [4.36, 0.76, 46.87], [2.17, 0.73, 46.9], [-1.88, 6.32, 46.17], [3.0, 5.46, 45.99], [0.57, 6.05, 45.3], [1.28, 3.98, 45.27], [3.7, 1.27, 44.71], [1.24, 0.42, 44.29], [4.38, 5.95, 43.69], [2.19, 5.94, 43.71], [0.56, 4.59, 42.98], [2.97, 0.26, 42.82], [3.0, 4.32, 42.1], [-1.16, 5.71, 42.08], [3.73, 6.48, 41.51], [1.28, 5.62, 41.09], [4.35, 0.75, 40.5], [2.16, 0.74, 40.52], [-1.88, 6.32, 39.78], [3.0, 5.46, 39.62], [0.57, 6.05, 38.91], [1.28, 3.98, 38.89], [3.7, 1.27, 38.32], [1.24, 0.42, 37.89], [4.38, 5.95, 37.3], [2.19, 5.94, 37.32], [0.56, 4.59, 36.59], [2.97, 0.26, 36.43], [3.0, 4.32, 35.71], [-1.16, 5.71, 35.69], [3.73, 6.48, 35.12], [1.28, 5.62, 34.7], [4.35, 0.75, 34.1], [2.16, 0.74, 34.13], [-1.88, 6.32, 33.39], [3.0, 5.46, 33.23], [0.57, 6.05, 32.52], [1.28, 3.98, 32.49], [3.7, 1.27, 31.92], [1.24, 0.42, 31.5], [4.38, 5.95, 30.92], [2.19, 5.94, 30.94], [0.56, 4.59, 30.21], [2.97, 0.26, 30.04], [2.99, 4.32, 29.34], [-1.17, 5.72, 29.32], [3.74, 6.46, 28.74], [1.25, 5.63, 28.34], [4.36, 0.76, 27.76], [2.15, 0.75, 27.72], [3.0, 2.85, 27.03], [2.93, 5.45, 26.87], [0.57, 6.02, 26.13], [1.25, 3.94, 26.24], [3.6, 1.23, 25.66]], "relaxed_positions_A": [[2.34, 6.09, 7.35], [6.93, 0.31, 8.05], [1.87, 3.65, 8.14], [-0.09, 2.57, 7.01], [-1.19, 6.0, 9.52], [-0.84, 3.4, 9.3], [3.65, 0.07, 9.51], [3.84, 2.68, 9.54], [0.06, 2.6, 11.6], [2.49, 3.47, 11.58], [4.92, 6.9, 11.65], [2.44, 6.05, 11.67], [3.66, 2.57, 13.72], [1.26, 6.93, 13.76], [-1.2, 3.47, 13.76], [-1.17, 6.1, 13.8], [2.5, 6.1, 15.85], [-2.41, 6.93, 15.89], [2.47, 3.47, 15.89], [-0.01, 2.57, 15.93], [-1.21, 6.04, 17.98], [-1.2, 3.47, 18.02], [1.26, 6.93, 18.02], [3.71, 2.63, 18.05], [0.08, 2.61, 20.04], [2.5, 3.45, 20.17], [0.04, -0.01, 20.16], [2.5, 6.02, 20.15], [3.59, 2.59, 22.32], [3.62, 0.06, 22.1], [6.04, 3.42, 22.09], [-1.18, 6.05, 22.34], [2.38, 5.94, 24.28], [1.21, 0.27, 24.92], [3.66, 3.68, 24.91], [-0.05, 2.4, 24.24], [3.62, 3.91, 50.61], [1.93, 2.5, 50.02], [-0.29, 2.5, 50.07], [5.45, 1.06, 49.35], [5.4, 3.74, 49.17], [0.5, 0.87, 48.43], [3.73, 2.26, 48.58], [1.26, 3.01, 47.88], [6.12, 2.18, 47.51], [-0.53, 4.24, 46.89], [4.62, 4.21, 46.92], [2.98, 2.87, 46.19], [0.51, 2.01, 46.01], [5.42, 2.6, 45.32], [6.13, 0.53, 45.29], [-1.19, 4.76, 44.73], [3.69, 3.9, 44.31], [1.89, 2.5, 43.72], [-0.3, 2.48, 43.74], [5.41, 1.14, 43.0], [5.42, 3.74, 42.84], [0.52, 0.86, 42.13], [3.7, 2.26, 42.11], [1.25, 3.02, 41.54], [6.13, 2.16, 41.11], [-0.54, 4.23, 40.52], [4.6, 4.22, 40.54], [2.98, 2.87, 39.81], [0.52, 2.01, 39.65], [5.42, 2.6, 38.93], [6.13, 0.53, 38.91], [-1.19, 4.76, 38.34], [3.69, 3.9, 37.92], [1.89, 2.5, 37.32], [-0.3, 2.48, 37.35], [5.41, 1.14, 36.61], [5.42, 3.74, 36.45], [0.52, 0.86, 35.74], [3.7, 2.26, 35.71], [1.25, 3.02, 35.14], [6.13, 2.16, 34.72], [-0.54, 4.23, 34.13], [4.6, 4.22, 34.15], [2.98, 2.87, 33.41], [0.52, 2.01, 33.26], [5.42, 2.6, 32.54], [6.13, 0.53, 32.52], [-1.19, 4.76, 31.95], [3.69, 3.9, 31.53], [1.89, 2.5, 30.95], [-0.3, 2.49, 30.96], [5.41, 1.14, 30.24], [5.41, 3.74, 30.07], [0.52, 0.88, 29.38], [3.68, 2.26, 29.35], [1.26, 3.02, 28.78], [6.11, 2.17, 28.37], [-0.55, 4.21, 27.8], [4.59, 4.23, 27.73], [-1.9, 6.33, 27.13], [0.45, 1.98, 26.93], [5.43, 2.59, 26.09], [6.14, 0.47, 26.22], [-1.25, 4.8, 25.69], [1.15, 0.44, 50.61], [4.4, 5.97, 50.02], [2.17, 5.97, 50.07], [0.57, 4.53, 49.35], [2.93, 0.27, 49.17], [2.97, 4.34, 48.43], [-1.14, 5.72, 48.58], [3.73, 6.47, 47.88], [1.24, 5.64, 47.51], [4.34, 0.77, 46.89], [2.15, 0.75, 46.92], [-1.9, 6.33, 46.19], [2.98, 5.48, 46.01], [0.55, 6.07, 45.32], [1.26, 3.99, 45.29], [3.68, 1.29, 44.73], [1.23, 0.43, 44.31], [4.36, 5.96, 43.72], [2.17, 5.95, 43.74], [0.54, 4.6, 43.0], [2.96, 0.28, 42.84], [2.98, 4.33, 42.13], [-1.18, 5.73, 42.11], [3.71, 6.49, 41.54], [1.26, 5.63, 41.11], [4.33, 0.76, 40.52], [2.14, 0.75, 40.54], [-1.9, 6.34, 39.81], [2.99, 5.48, 39.65], [0.55, 6.07, 38.93], [1.26, 3.99, 38.91], [3.68, 1.29, 38.34], [1.23, 0.43, 37.92], [4.36, 5.96, 37.32], [2.17, 5.95, 37.35], [0.54, 4.6, 36.61], [2.96, 0.28, 36.45], [2.98, 4.33, 35.74], [-1.18, 5.73, 35.71], [3.71, 6.49, 35.14], [1.26, 5.63, 34.72], [4.33, 0.76, 34.13], [2.14, 0.75, 34.15], [-1.9, 6.34, 33.41], [2.99, 5.48, 33.26], [0.55, 6.07, 32.54], [1.26, 3.99, 32.52], [3.68, 1.29, 31.95], [1.23, 0.43, 31.53], [4.35, 5.96, 30.95], [2.16, 5.96, 30.96], [0.54, 4.61, 30.23], [2.95, 0.28, 30.07], [2.98, 4.34, 29.36], [-1.2, 5.73, 29.35], [3.73, 6.48, 28.77], [1.24, 5.64, 28.37], [4.33, 0.77, 27.78], [2.13, 0.76, 27.74], [2.97, 2.87, 27.06], [2.91, 5.47, 26.91], [0.57, 6.02, 26.16], [1.22, 3.93, 26.24], [3.58, 1.24, 25.67]], "largest_force_eV_per_A": 0.033}, "notes_on_the_results": {"warnings": ["Alone, the slab of FeSi has states deep in its gap, as a face that isn't fully reconstructed does. Its bare levels, the dipole and the work may therefore be far from a real surface's, and so may the line-up where the crystals hardly bond.", "The joined cell has next to no gap in r²SCAN, so the offsets depend on how the states there are filled.", "The joined cell has rearranged, moving an atom of Cu in CuAlTe₂ by 1.3 Å, and another search could end elsewhere."]}, "run_times": ["structure search with the learned potential PET-MAD and D3 (164 atoms): 291 s on 16 vCPUs (AMD EPYC).", "r²SCAN+rVV10 potentials and edges of a bulk crystal in our DFT code, 2 runs (8 atoms): 6 to 8 s each on 16 vCPUs (AMD EPYC).", "HSE06 band edges of a bulk crystal in our DFT code, 2 runs (8 atoms): 10 to 17 s each on 16 vCPUs (AMD EPYC).", "r²SCAN+rVV10 relaxation of a slab in our DFT code, 3 runs (36 to 164 atoms): 49 to 347 s each on 16 vCPUs (Intel Xeon).", "r²SCAN+rVV10 single point of a slab in our DFT code, 3 runs (36 to 164 atoms): 36 to 573 s each on 16 vCPUs (Intel Xeon)."]}